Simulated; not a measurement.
{"series": "Adsorption of compounds of Hf on AlN(0001), with NH₂ on three in four of the top Al atoms and NH₃ on the rest", "what_changes": "the ligands", "about": "These values are gathered from the members' own records, and the series may have further members that aren't given here. A pair of members is compared in the methods that have both. The methods disagree on it if two put it in opposite orders, each by more than any stated margin, and it's otherwise too close to tell if one is within that margin. Signs are counted likewise. A percentage is null where the mean size is within the margin. Agreement between methods doesn't show that they're right.", "quantities": [{"quantity": "adsorption energy, in eV", "methods_and_checks": ["Plane-wave PAW DFT, with one adsorbate in a periodic slab's cell. A learned potential proposed the poses, r²SCAN+rVV10 relaxed the best, and the other functionals took its lowest structure, which they relaxed again on metals and left as it was elsewhere, so another form may be lower in them. Each value is for the lowest structure found in which the adsorbate stays whole, counted from the clean slab and the free adsorbate, and is negative for binding. A member that reacted in every start, or in effect in its lowest structure, is missing. Reactions weren't searched for and no barrier was calculated, so a member with no remark on a lower product may be only metastable too. Members can also differ in their cell, as each one's coverage shows, and unlike surfaces in their slab's thickness and in how fully they're ended."], "members": [{"member": "HfCl4", "note": "1.0 per nm²; Hf bonded to the surface's N at 2.29 Å, hydrogen-bonded; its class is unchecked against measurements", "r²SCAN+rVV10": -1.65, "rev-vdW-DF2": -1.3, "RPBE-D3": -1.36, "HSE06-D3": -1.94, "ωB97M-V": -1.86}, {"member": "Hf(NMe2)4", "note": "1.0 per nm²; no bond to the surface; its class is unchecked against measurements", "r²SCAN+rVV10": -0.77, "rev-vdW-DF2": -0.64, "RPBE-D3": -0.77, "HSE06-D3": -0.81, "ωB97M-V": -0.86}, {"member": "HfCp(NMe2)3", "note": "1.0 per nm²; no bond to the surface; its class is unchecked against measurements", "r²SCAN+rVV10": -0.8, "rev-vdW-DF2": -0.67, "RPBE-D3": -0.78, "HSE06-D3": -0.83, "ωB97M-V": -0.91}], "agreement": {"margin": 0.05, "all methods": {"on_each_member's_sign": {"agree": 3, "disagree": 0}, "on_each_pair's_order": {"agree": 2, "disagree": 0, "too_close_to_tell": 1}}, "rev-vdW-DF2 against r²SCAN+rVV10": {"on_each_member's_sign": {"agree": 3, "disagree": 0}, "on_each_pair's_order": {"agree": 2, "disagree": 0, "too_close_to_tell": 1}, "mean_difference": 0.203, "mean_absolute_difference_as_percent_of_the_mean_size": 18.9, "mean_absolute_difference_in_changes_between_members_as_percent_of_their_mean_size": 25.0}, "RPBE-D3 against r²SCAN+rVV10": {"on_each_member's_sign": {"agree": 3, "disagree": 0}, "on_each_pair's_order": {"agree": 2, "disagree": 0, "too_close_to_tell": 1}, "mean_difference": 0.103, "mean_absolute_difference_as_percent_of_the_mean_size": 9.6, "mean_absolute_difference_in_changes_between_members_as_percent_of_their_mean_size": 33.0}, "HSE06-D3 against r²SCAN+rVV10": {"on_each_member's_sign": {"agree": 3, "disagree": 0}, "on_each_pair's_order": {"agree": 2, "disagree": 0, "too_close_to_tell": 1}, "mean_difference": -0.12, "mean_absolute_difference_as_percent_of_the_mean_size": 11.2, "mean_absolute_difference_in_changes_between_members_as_percent_of_their_mean_size": 29.5}, "ωB97M-V against r²SCAN+rVV10": {"on_each_member's_sign": {"agree": 3, "disagree": 0}, "on_each_pair's_order": {"agree": 2, "disagree": 0, "too_close_to_tell": 1}, "mean_difference": -0.137, "mean_absolute_difference_as_percent_of_the_mean_size": 12.7, "mean_absolute_difference_in_changes_between_members_as_percent_of_their_mean_size": 13.6}}}]}